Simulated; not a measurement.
{"film": "amorphous In–Ga–Zn oxide (In:Ga:Zn = 3:2:1)", "defect": "one F in place of an O", "series": "F atoms in place of O in amorphous In–Ga–Zn oxide (In:Ga:Zn = 3:2:1), from site to site", "method": "Plane-wave PAW DFT in our DFT code, at the one k-point (¼, ¼, ¼) and at the film's own fixed lattice. r²SCAN found the structures, with the middle of a smooth cutoff at 330 eV in the searches and then at 540 eV. HSE06, DD-PBE0 and HISS are single points at those structures, at 510 eV. DD-PBE0 has 1/ε∞ = 0.267 of exact exchange, by the film's calculated ε∞, and HISS is a double range-separated hybrid. An even number of electrons was relaxed without spin, and then tested for a lower magnetic state in r²SCAN, but not in the hybrids. \"HSE06, relaxed\" is no single point, but has each structure converged again in HSE06. At each charge DFT relaxed starting structures about the site. Where a first round of those gave a form of the wanted sort, with an even number of electrons, a learned potential proposed more. The lowest form of that sort was taken, which needn't be the lowest in the cell. Where hops were searched, it then settled, step by step, into any lower minimum that it reaches with its charge kept, either over less than 0.2 eV or, if that minimum is no hop away, by a way no higher than its lowest hop. The film wasn't annealed about it. At +1 it's the ion F⁻ at the chosen O's site, or within 2.5 Å of it. At −1, r²SCAN searched for a form that traps two further electrons on metals, of which one lies within 4.2 Å of that site or of the ion. Where there is none, or the level (+1/−1) lies over the conduction edge, it's a shallow donor as far as this search shows, and any such trap is at most metastable. Its starts had the ion at or beside its site, so that form and level are for an ion that has had no time to diffuse away. Parting into a neutral vacancy and a distant ion is often lower, and is estimated apart, where both were calculated. That adds the vacancy's formation energy to that of the added ion that is its cell's lowest in r²SCAN, with no interaction or barrier. Charge 0 wasn't searched, since all three traps of one electron that we tested gave it to the band in a larger cell. A hop moves the defect by over 1.5 Å, or changes which anions are bonded to each other. It keeps its charge all the way, and in r²SCAN has a barrier back of at least 0.15 eV. Ways on which the charge leaves for a band weren't aimed at, and don't count. A move of under 2.5 Å counts only if the ion both loses a metal and gains one. Changing places with an O was hardly searched. A hop may only cross the void that it's in, and leaving that can take several times as much, so the lowest doesn't show how mobile it is. Its hops were aimed at places between the film's atoms. Most leave its own site vacant, though an O may move in. Those by way of a second vacancy, which may be far lower, weren't searched. A hop's barrier is r²SCAN's highest saddle over the start, with no zero-point energy or correction for images. Where it has several, those within 0.1 eV of that one were tested too, and some lower ones, as where its prefactor is large. Its rate adds the waiting time over any of them that lengthens the wait by a quarter or more in some method. An untested one may still be the slowest. A rate is along that one way, and counts no time in any minimum but the start. A hop's end may fall further. A single hop may be undone, so these aren't the activation energies of diffusion. Climbing-image nudged elastic bands (NEBs) ran towards the likeliest neighbouring minima. A saddle was sought at each hump, and any that converged was relaxed down both sides, until saddles, or NEBs with no hump, joined the two ends, or a few rounds had run. The lowest hops found are given, with each sort of end in turn. Rates are from harmonic transition-state theory with quantum modes and no thermal expansion, times Skodje and Truhlar's tunnelling factor for a parabolic barrier. A prefactor is one saddle's rate divided by exp(−barrier/kT), so it includes the zero-point energy, which the barrier leaves out. Every method's rate has r²SCAN's prefactor, in which any other mode within 15 cm⁻¹ of zero counts as 15. The modes are the whole cell's, at the lower cutoff. Structures and charges are r²SCAN's. A way that was still unjoined after a few rounds of NEBs was dropped, unless those put it under every joined hop, in which case more were run. In, Ga and Zn count as bonded to O, F or N within 2.65, 2.35 and 2.5 Å, and to Cl within 0.35 more. Two anions are bonded within 2.1 Å, or 2.3 with Cl. A metal's count of O leaves out an added O₂. Its bond to O is broken or made if it passes that length by 0.15 Å on both sides.", "film's_making": "The film is modelled by 8 cubic, periodic and stoichiometric cells of 174 atoms, with no surface and no hydrogen of their own. A learned potential cooled each from a melt, at 10 K/ps from 1,900 to 700 K, at no pressure. r²SCAN relaxed the cells to zero pressure, though a cube keeps a shear stress of about 1 GPa, and aged them: it put a vacancy (neutral, and +2) or a proton at each O, or a hydride beside each metal atom, relaxed, undid that and relaxed again, and kept any form that was over 0.04 eV lower with no O–O or metal–metal bond. A wider search can still find lower ones. A sputtered or ALD film isn't made so, and its structure may differ.", "known_errors": "At 14 sites of seven such defects in two compositions, r²SCAN's search was repeated with about twice the starts and paths. Two, of F and Cl in an O's place, found lower starts and hadn't ended. Of the others' 14 lowest barriers, eight stayed within 0.05 eV, and six fell, by 3 to 23%, so a lower hop is often missed. Converged again in cells four times as large, in r²SCAN at the lower cutoff, 13 barriers moved by 0.06 eV (root mean square; 4% of their mean), and one of them by about 20%. Another, which moves 26 atoms, didn't converge there. At the same structures, 94 r²SCAN barriers, none of them O₂'s, differed in VASP by 0.05 eV (root mean square; 4% of their mean), and the oxide ion's by 9%. Against the RPA at the same structures, 131 barriers of F, Cl, N₂ and the oxide ion differed by 8% in r²SCAN, 4% in HSE06, 5% in DD-PBE0 and 14% in HISS (root mean squares, over their mean of 1.3 eV). These defects' prefactors weren't tested, and nor was the harmonic approximation.", "lab_check": "We know of no measured barrier or rate that is surely this defect's, so these values are unchecked.", "cell": {"atoms": "In36 Ga24 Zn12 O102", "side_Å": 13.07, "film's_density_g/cm³": 6.15}, "site": "cell 7, site 76 (In3), an O that was chosen at random, apart from its cell's others", "charges": [{"charge": "+1", "start": {"it_is": "a fluoride ion", "its_anions": [{"atom": "F", "its_metals_(and_how_many_O_each_has)": "In at 2.19 Å (5 O), In at 2.31 Å (5 O), In at 2.41 Å (5 O)", "Bader_charge_e": -0.79}]}, "search": "18 relaxations at neighbouring places, 10 NEBs and 12 saddles, some of which may be the same", "hops": [{"hop": "F moves to another place", "its_move_Å": 4.09, "its_metals": {"kept": "In", "lost": "In2", "gained": "InGa"}, "from_its_site_at_the_start_and_the_end_Å": [0.7, 3.7], "an_O_ends_within_1_Å_of_where_it_was": true, "saddles_on_the_way": 3, "film's_change": {"furthest_move": "F by 4.09 Å", "move_over_0.5_Å": "1 F and 1 O", "bonds_broken": "2 In–O", "bonds_made": "1 In–O"}, "saddle": {"its_unstable_mode_moves_most": "F", "its_anions": [{"atom": "F", "its_metals_(and_how_many_O_each_has)": "In at 2.11 Å (4 O), In at 2.19 Å (4 O)", "Bader_charge_e": -0.78}], "atoms_within_3.5_Å_of_the_moving_F_xyz": "F 0.00 0.00 0.00; In -1.78 -0.66 0.91; In 0.64 2.05 -0.42; O -1.15 2.22 0.65; O 2.38 0.87 -0.75; O -1.38 -2.28 -0.41; O 2.02 -1.96 0.68; Ga 2.87 -0.32 0.50; Ga -1.55 -1.69 -2.14; O -1.73 0.20 2.79; O -3.36 0.30 -0.17", "imaginary_wavenumber_cm⁻¹": 69}, "end": {"it_is": "a fluoride ion", "its_anions": [{"atom": "F", "its_metals_(and_how_many_O_each_has)": "Ga at 2.05 Å (4 O), In at 2.32 Å (5 O), In at 2.38 Å (4 O)", "Bader_charge_e": -0.8}]}, "end_over_the_start_eV": {"r²SCAN": 0.73, "HSE06": 0.71, "DD-PBE0": 0.72, "HISS": 0.77, "HSE06, relaxed": 0.7}, "barrier_eV": {"r²SCAN": 0.95, "HSE06": 0.89, "DD-PBE0": 0.89, "HISS": 0.89, "HSE06, relaxed": 0.88}, "barrier's_range_across_methods": {"eV": 0.06, "percent_of_their_mean": 7}, "zero-point_change_eV": 0.02, "rates": {"100 °C": {"prefactor_THz": 2.8, "log10_of_the_rate_per_second": {"r²SCAN": -0.4, "HSE06": 0.4, "DD-PBE0": 0.4, "HISS": 0.4, "HSE06, relaxed": 0.5}, "range_in_decades": 0.9}, "250 °C": {"prefactor_THz": 3.2, "log10_of_the_rate_per_second": {"r²SCAN": 3.4, "HSE06": 3.9, "DD-PBE0": 3.9, "HISS": 3.9, "HSE06, relaxed": 4.0}, "range_in_decades": 0.6}, "400 °C": {"prefactor_THz": 3.3, "log10_of_the_rate_per_second": {"r²SCAN": 5.4, "HSE06": 5.9, "DD-PBE0": 5.8, "HISS": 5.8, "HSE06, relaxed": 5.9}, "range_in_decades": 0.5}}}], "barriers_of_the_other_hops_that_were_found,_in_r²SCAN_at_the_lower_cutoff_eV": [1.1, 1.64, 1.86, 2.2, 2.63], "notes": ["r²SCAN's search also met a minimum 0.11 eV under the start, with the defect 3.1 Å away and 2 of the atoms moved by over 0.5 Å."]}], "note_on_the_runs": "A run of rough relaxations has up to four, with the time of all and the steps of the longest.", "run_times": ["rough r²SCAN relaxations of a search, in our DFT code, 5 runs (174 atoms): 667 to 1,390 s each on 4 vCPUs (AMD EPYC, Intel Xeon).", "rough r²SCAN bands, with their saddles and descents, in our DFT code, 10 runs (174 atoms): 440 to 3,536 s each on 4 vCPUs (AMD EPYC, AMD EPYC 9755, Intel Xeon).", "r²SCAN saddle search and single point, in our DFT code (174 atoms): 325 s on 8 vCPUs (AMD EPYC).", "single points in HSE06, DD-PBE0, HISS, with the search for lower states, in our DFT code, 2 runs (174 atoms): 54 to 56 s each on one H100.", "HSE06 saddle search and single point, in our DFT code (174 atoms): 31 s on one H100.", "r²SCAN relaxation and single point, in our DFT code (174 atoms): 255 s on 8 vCPUs (AMD EPYC).", "HSE06 relaxation and single point, in our DFT code (174 atoms): 24 s on one H100.", "the whole cell's rough r²SCAN force constants, by finite differences, in our DFT code, 2 runs (174 atoms): 230 to 249 s each on one H100."]}